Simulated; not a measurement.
{"formula": "BaCrS3", "space_group": "P6_3/mmc", "property": "orbital make-up of the electronic states", "method": {"name": "r²SCAN, with Löwdin's projections of the states", "program": "our DFT code", "known_error": "In our tests on 61 crystals, our DFT code and VASP agreed within 0.05 eV on a centre and 1 point on a share nine times in ten, but another choice of orbitals often changes a share by 10 to 60% of itself, and typically moves a centre by 0.1 eV, or by 0.3 for an early metal's d and 0.7 for a metal's p."}, "notes": ["Our DFT code projects the states on free atoms' orbitals, made orthogonal by Löwdin's method, and our own script averages over energy, so counts and shares are approximate.", "A shell's centre is the mean energy of the middle 80% of its filled states, over all its element's atoms, and its marks are the means around their 10% and 90% points. Its count includes its share of the bonds, so a formally empty shell has one too.", "Energies are from the Fermi level, and states are counted down to −17 eV. A shell may have gaps between its marks, so its centre is a mean and needn't be a level. Weight in a distant band can pull a mark far out, and the centre too.", "Densities of states are of both spins, and are converged to about 5%, except beside narrow peaks and in dips. Those at the Fermi level are averaged over about 0.1 eV, so beside a steep edge they take in its tail.", "The rest of the states lies in shells that aren't named, such as most elements' outer s, or in no orbital, as between the atoms. Most metals' empty p shells aren't projected on, so their neighbours' counts and shares take in part of that weight.", "The empty d shell of Ba is projected on for the shares, and not for the counts.", "The d shell of Ba is wide enough to take in part of the neighbours' states, so its weight at the Fermi level can be too high.", "These states are calculated without spin–orbit coupling, which would split Ba 5p.", "The remaining notes are on the crystal's structure and ground state.", "Without a U, r²SCAN can turn an insulating sulfide or selenide with moments into a metal, as r²SCAN did GaV₄S₈ in our tests, though most such metals had no gap in HSE06 either.", "r²SCAN can give a metal moments that are too large, or that the real one lacks, and can choose the wrong order."], "caution": "The crystal's structure or ground state is in some doubt; see the notes after the results.", "values": {"filled_shells": {"Ba 5p": {"electrons_per_atom": 6.0, "centre_eV": -12.51, "lower_mark_eV": -13.2, "upper_mark_eV": -11.7}, "Cr 3d": {"electrons_per_atom": 4.8, "centre_eV": -2.46, "lower_mark_eV": null, "upper_mark_eV": -0.6}, "S 3p": {"electrons_per_atom": 4.8, "centre_eV": -2.41, "lower_mark_eV": -4.3, "upper_mark_eV": -0.4}}, "states_at_the_fermi_level_per_eV_per_atom": 0.83, "mean_states_per_eV_per_atom_in_ranges_from_the_fermi_level": {"−1.5 to 0 eV": 0.85, "−0.3 to 0 eV": 0.98, "0 to 0.3 eV": 0.42, "0 to 1.5 eV": 0.16}, "shares_at_the_fermi_level_percent": {"S 3p": 78, "Cr 3d": 17, "Ba 5d": 3, "the rest": 2}, "states_at_the_fermi_level_per_eV_per_atom_of_its_element": {"Ba 5d": 0.13, "Cr 3d": 0.71, "S 3p": 1.07}}, "structure": {"cell": {"a": 6.716, "c": 5.662}, "sites": [["Ba", "2c", "1/3", "2/3", 0.25], ["Cr", "2a", 0, 0, 0], ["S", "6h", 0.8373, 0.6746, 0.25]], "relaxed_in": "r²SCAN", "starting_structure": "a guess, made by putting other elements into another crystal's structure, and relaxing or resizing it with learned potentials"}, "ground_state": {"method": "r²SCAN", "program": "our DFT code", "energy_above_hull_meV_per_atom": 93, "magnetic_order": "antiferromagnetic"}, "notes_on_the_results": {"notes": ["Part of Cr 3d lies far down, among the s bands, which pull its lower mark down to −5.9 eV, so that isn't given as a value.", "Within 1.5 eV of the Fermi level the density of states, per eV and atom and averaged over about 0.1 eV, is highest (1.14) at −0.15 eV. It stays above half of that from −1.78 to +0.08 eV, which reaches beyond those 1.5 eV. Unaveraged, it is under 0.002, as in a gap or a very light band, from about +0.47 to +1.32 eV.", "The remaining notes are on the crystal's structure and ground state.", "In its magnetic order, a distortion strains the crystal by up to 1.6% and shifts atoms by up to 0.05 Å, which is averaged out in the structure that is given."]}, "run_times": {"this_property": ["Our DFT code, r²SCAN single point with density of states, 2 runs (20 atoms, 6×6×6 k-mesh, 12×12×12 k-mesh for the density of states, spin-polarised): 4.2 min each on 16 vCPUs (AMD EPYC).", "Of these, the runs added for the analysis of the shells (methods run: r²SCAN) used 67 vCPU-minutes.", "Of these, the runs added for the analysis of the Fermi level (methods run: r²SCAN) used 68 vCPU-minutes.", "A calculation may also rest on runs that weren't added for it."]}}